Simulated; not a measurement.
{"material": "Pnnm NiSb₂(010) on Fddd BaAu₂P₄(001)", "family": "metals on semiconductors and insulators", "design": {"substrate": "BaAu2P4", "film": "NiSb2", "fit": 1}, "method": "One abrupt interface between two stoichiometric slabs in vacuum, at 0 K, with the film strained to the substrate. Indices are on the axes of each space group's standard setting. Each crystal was relaxed beforehand in r²SCAN+rVV10 in VASP. The learned potential PET-MAD ranked its faces and endings, and with D3 chose the arrangement, and but for magnetic metals and some other magnets set the film's thinning and inner displacements and each slab's far face, which DFT holds as they are. r²SCAN+rVV10 in our DFT code (PAW, 480 eV, dipole correction) relaxed up to 6 Å on each side of the interface, and the same atoms of each slab alone, for up to three pairs of endings. The values are those of the pair with the highest work of separation less the cost of its two cuts, which is the potential's less what the bare slabs gain in DFT. A further search with PET-MAD and D3 then tried BaAu₂P₄(001) with another cut, which needs a doubled cell. Its best pair of endings was relaxed in the same way, with its next if that was within 0.5 J/m², unless the potential put them over 1.5 J/m² behind the first search's best. They're ranked against single points of the first search's leading pair on that build, whose relaxed bare film they use where they share it. In that ranking the cuts' costs are from the bare slabs' DFT energies, with the potential's allowance for one face of a slab having relaxed more than the other. Any lead of under 0.4 J/m² then counts as a tie. Band edges are those of the unstrained bulk crystals in HSE06, plus any spin–orbit shift, lined up by the atoms' potentials in each slab's middle, and followed to the interface along any field there. The spin–orbit shifts of BaAu₂P₄ are from r²SCAN in VASP.", "check_against_measurements": {"summary": "The barriers were compared with published measurements on 249 pairs, whatever face was measured and with a pair's two barriers related by its measured gap, and were 0.45 eV off for electrons and 0.53 for holes (root mean square), with the largest misses on wide gaps. Their differences between two substrates under one metal beat predicting none, though for electrons only narrowly without the gaps of over 5 eV, but those between two metals on one substrate didn't: they were 0.44 eV off against 0.38, though 70% of those measured at 0.2 eV or more had the right sign. The works were compared with those of 62 pairs, mostly from liquid drops on ceramics or glass and then raised by 28% (the median by which the solid metals' calculated surface energies exceed their liquids' measured surface tensions), and were 0.76 J/m² too high on average, most of all on nitrides, SiC and diamond, and their differences were worse than predicting none (1.04 against 0.54 J/m²). The dipole is unchecked. Where two metals' barriers were calculated to differ by 0.65 eV or more, the measured difference was typically a third of that, so a ranking of metals is the calculation's, and may not hold in real contacts. The 25 electron barriers that were calculated at 0.6 eV or less, with 1.5 eV or more for holes, were 0.5 eV too low on average. About a fifth of the library was added after this comparison: most of its magnets, ordered alloys and semimetals, every crystal of over 24 atoms, and those with Pr, Nd or a noble gas. Eleven electron barriers with those metals, seven of them Cr's, were then 0.77 eV off, or 0.43 without Cr on BN, which was 2.2 eV too low. Three more were stopped unfinished.", "properties": {"electron barrier": {"bar": "missed, with an error in a change of substrate of 0.63 eV, against a bar of 0.40 and 1.31 for predicting no change", "least_change_taken_as_resolved": "0.65 eV"}, "hole barrier": {"bar": "missed, with an error in a change of substrate of 0.80 eV, against a bar of 0.40 and 1.71 for predicting no change", "least_change_taken_as_resolved": "0.8 eV"}}, "failed": {"a barrier's change between two metals on one substrate": "an error of 0.44 eV, against a bar of 0.40 and 0.38 for predicting no change", "work of separation": "an error in a change of 1.04 J/m², against a bar of 0.45 and 0.54 for predicting no change"}}, "known_limit": "Against measurements of liquid metals on crystals with a gap, this method's works of separation did worse than predicting no change. They are those of ideal, clean faces, and can be many times the measured ones, above all on diamond, SiC and nitrides. Our DFT code often warns that a k-mesh, which is shifted off Γ, lacks the crystal's symmetry. For 107 bulk crystals with that warning, the HSE06 gaps were within 0.1 eV of VASP's. Its effect on the slabs is untested.", "warnings": ["Nothing tests how far the two crystals would react in time, or whether this interface could be grown. Other faces, endings or oxygen contents can give very different values."], "caution": "Some of these results are doubtful; see the notes after them.", "substrate": {"formula": "BaAu2P4", "space_group": "Fddd", "lattice_lengths_A": [6.518, 8.895, 21.862], "face": "(001)", "cells_in_the_ending": 1, "outer_planes_before_relaxing": "AuP₂, Ba at 1.9 Å", "on_the_relaxed_bare_face": "each element's outermost atom lies at a depth of 0.0 Å for P, 0.3 Å for Au and 2.0 Å for Ba", "hse06_gap_eV": 0.75, "r2scan_rvv10_gap_without_spin_orbit_coupling_eV": 0.48, "spin_orbit_coupling_included": true, "bare_ionisation_energy_eV": null, "bare_electron_affinity_eV": null}, "film": {"formula": "NiSb2", "space_group": "Pnnm", "lattice_lengths_A": [5.172, 6.294, 3.848], "face": "(010)", "cells_in_the_ending": 1, "outer_planes_before_relaxing": "Sb, Ni at 0.9 Å, Sb at 1.8 Å", "on_the_relaxed_bare_face": "each element's outermost atom lies at a depth of 0.0 Å for Sb and 1.3 Å for Ni", "note": "The lattice lengths are the unstrained crystal's, and the bare levels the strained film's.", "bare_work_function_eV": 4.79}, "fit": "3 cells of NiSb₂(010) on 2 of BaAu₂P₄(001), with [101] along [100], in 58.0 Å² and 106 atoms; the film is strained by +2.1% and −4.9% in the plane and +1.1% along its normal", "values": {"electron_barrier_eV": 0.51, "hole_barrier_eV": 0.24, "work_of_separation_J_per_m2": 1.27, "shortest_distance_across_A": 2.29, "interface_dipole_eV": null}, "standard_errors": {"work_of_separation_J_per_m2": 0.29, "electron_barrier_eV": 0.2, "hole_barrier_eV": 0.2, "interface_dipole_eV": null, "shortest_distance_across_A": 0.37}, "definitions": {"electron_barrier_eV": "The substrate's conduction edge less the Fermi level.", "hole_barrier_eV": "The Fermi level less the substrate's valence edge.", "work_of_separation_J_per_m2": "The energy to part the interface into two relaxed slabs, with the film still strained.", "shortest_distance_across_A": "The shortest distance between an atom of the substrate and one of the film.", "interface_dipole_eV": "How far joining raises the film's levels against the substrate's, from where a common vacuum level puts them.", "standard_errors": "Rough allowances for tied endings, a field in a slab, charge in r²SCAN's bands or a semimetal's gap on the k-mesh. They aren't statistical, and leave out the method's own error."}, "search": ["the learned potential PET-MAD, with D3's dispersion, relaxed 32 placings in its first search and 32 more in its further one, and has a work of separation of 1.36 J/m² for the reported placing", "BaAu₂P₄ ends, before relaxing and in one cell of its face, in AuP₂, Ba at 1.9 Å", "NiSb₂ ends, before relaxing and in one cell of its face, in Sb, Ni at 0.9 Å, Sb at 1.8 Å"], "other_endings": null, "bonding": "shortest distance across 2.29 Å (Ni–P, the film's atom first); contacts within 1.17 times their covalent radii and 0.7 Å of both atoms' shortest: Ni–P 1.7 per nm² at 2.29 Å, Sb–P 5.2 per nm² at 2.61–2.70 Å, Sb–Au 1.7 per nm² at 2.95 Å, Sb–Ba 1.7 per nm² at 3.63 Å", "structure": {"cell_A": [[-3.852, 5.257, 0.0], [-7.175, -5.257, 0.0], [0.0, 0.0, 51.84]], "symbols": "Au P P Ba P P Au Au P P Ba P P Au Au P P Ba P P Au Au P P Ba P P Au Au P P Ba P P Au Au P P Ba P P Au Au P P Ba P P Au Au P P Ba P P Au Au P P Ba P P Au Au P P Ba P P Au Sb Ni Sb Sb Ni Sb Sb Ni Sb Sb Ni Sb Sb Ni Sb Sb Ni Sb Sb Ni Sb Sb Ni Sb Sb Ni Sb Sb Ni Sb Sb Ni Sb Sb Ni Sb", "substrate_atoms": 70, "positions_from_the_learned_potential_A": [[-11.01, -0.01, 6.55], [-3.68, 2.93, 6.74], [-7.3, -2.95, 6.76], [-2.74, -0.0, 8.35], [-6.94, -3.55, 10.1], [-4.09, 3.55, 10.1], [-9.1, -2.63, 10.25], [-8.27, -0.0, 11.96], [-4.92, 0.92, 12.14], [-6.1, -0.92, 12.14], [-1.93, 2.63, 13.85], [-6.57, -0.29, 15.56], [-4.45, 0.29, 15.56], [-6.34, -2.63, 15.74], [-1.93, 2.63, 17.42], [-1.7, 0.29, 17.6], [-9.33, -0.29, 17.6], [-4.68, 2.63, 19.31], [-8.86, -0.92, 21.03], [-2.17, 0.92, 21.03], [-7.17, -5.26, 21.21], [-4.68, 2.63, 22.89], [-8.51, -1.7, 23.07], [-2.52, 1.7, 23.07], [-5.51, -0.0, 24.78], [-2.99, 2.34, 26.49], [-8.04, -2.34, 26.49], [-2.76, 0.0, 26.67], [-0.02, -0.0, 28.34], [-3.62, 2.92, 28.52], [-7.42, -2.92, 28.53], [-8.26, 0.05, 30.21], [-6.97, -3.61, 31.9], [-3.99, 3.52, 31.7], [-9.03, -2.51, 32.21], [-5.5, -0.01, 6.55], [-5.34, -2.33, 6.74], [-5.64, 2.3, 6.76], [-8.26, -0.0, 8.35], [-5.28, 1.71, 10.1], [-5.75, -1.71, 10.1], [-7.44, 2.63, 10.25], [-2.76, -0.0, 11.96], [-6.58, -4.33, 12.14], [-4.44, 4.33, 12.14], [-3.59, -2.63, 13.85], [-1.06, -0.29, 15.56], [-9.97, 0.29, 15.56], [-4.68, 2.63, 15.74], [-7.44, 2.63, 17.42], [-7.21, 0.29, 17.6], [-3.82, -0.29, 17.6], [-6.34, -2.63, 19.31], [-3.35, -0.92, 21.03], [-7.68, 0.92, 21.03], [-5.51, 0.0, 21.21], [-6.34, -2.63, 22.89], [-3.0, -1.7, 23.07], [-8.03, 1.7, 23.07], [0.0, 0.0, 24.78], [-4.65, -2.91, 26.49], [-6.38, 2.91, 26.49], [-8.27, 0.0, 26.67], [-5.49, -0.01, 28.35], [-5.3, -2.34, 28.53], [-5.73, 2.32, 28.51], [-2.75, -0.13, 30.35], [-5.1, 1.69, 31.83], [-5.66, -2.02, 32.6], [-7.27, 2.44, 32.43], [-2.41, 2.56, 45.29], [-4.23, 1.3, 44.11], [-2.38, -0.34, 43.58], [-4.32, 2.47, 41.98], [-2.32, -1.29, 41.12], [-4.17, 0.22, 40.23], [-2.42, 2.83, 38.87], [-4.29, 1.37, 37.96], [-2.43, -0.11, 37.07], [-4.4, 2.56, 35.7], [-2.44, -1.21, 34.82], [-4.21, 0.37, 33.94], [-6.08, 2.56, 45.29], [-7.91, 1.3, 44.11], [-6.05, -0.34, 43.58], [-4.14, -2.78, 41.98], [-5.99, -1.29, 41.12], [-7.85, 0.22, 40.23], [-6.13, 2.89, 38.85], [-7.88, 1.31, 37.94], [-6.04, -0.22, 37.04], [-4.1, -2.94, 35.6], [-5.9, -1.33, 34.76], [-7.84, -0.02, 33.84], [-5.91, -2.7, 45.29], [-7.73, -3.95, 44.11], [-9.73, -0.34, 43.58], [-7.82, -2.78, 41.98], [-9.67, -1.29, 41.12], [-0.5, 0.22, 40.23], [-5.9, -2.42, 38.84], [-7.73, -3.91, 37.95], [-9.72, -0.18, 37.1], [-7.76, -2.87, 35.6], [-9.62, -1.35, 34.92], [-0.42, -0.06, 33.79]], "relaxed_positions_A": [[-11.01, -0.01, 6.55], [-3.68, 2.93, 6.74], [-7.3, -2.95, 6.76], [-2.74, -0.0, 8.35], [-6.94, -3.55, 10.1], [-4.09, 3.55, 10.1], [-9.1, -2.63, 10.25], [-8.27, 0.0, 11.96], [-4.92, 0.92, 12.14], [-6.1, -0.92, 12.14], [-1.93, 2.63, 13.85], [-6.57, -0.29, 15.56], [-4.45, 0.29, 15.56], [-6.34, -2.63, 15.74], [-1.93, 2.63, 17.42], [-1.7, 0.29, 17.6], [-9.33, -0.29, 17.6], [-4.68, 2.63, 19.31], [-8.86, -0.92, 21.03], [-2.17, 0.92, 21.03], [-7.17, -5.26, 21.21], [-4.68, 2.63, 22.89], [-8.51, -1.7, 23.07], [-2.52, 1.7, 23.07], [-5.51, 0.0, 24.78], [-2.99, 2.34, 26.49], [-8.04, -2.34, 26.49], [-2.76, 0.0, 26.67], [-0.01, 0.01, 28.37], [-3.61, 2.91, 28.54], [-7.42, -2.9, 28.55], [-8.23, 0.05, 30.24], [-6.95, -3.6, 31.95], [-4.04, 3.48, 31.71], [-9.06, -2.57, 32.17], [-5.5, -0.01, 6.55], [-5.34, -2.33, 6.74], [-5.64, 2.3, 6.76], [-8.26, -0.0, 8.35], [-5.28, 1.71, 10.1], [-5.75, -1.71, 10.1], [-7.44, 2.63, 10.25], [-2.76, 0.0, 11.96], [-6.58, -4.33, 12.14], [-4.44, 4.33, 12.14], [-3.59, -2.63, 13.85], [-1.06, -0.29, 15.56], [-9.97, 0.29, 15.56], [-4.68, 2.63, 15.74], [-7.44, 2.63, 17.42], [-7.21, 0.29, 17.6], [-3.82, -0.29, 17.6], [-6.34, -2.63, 19.31], [-3.35, -0.92, 21.03], [-7.68, 0.92, 21.03], [-5.51, 0.0, 21.21], [-6.34, -2.63, 22.89], [-3.0, -1.7, 23.07], [-8.03, 1.7, 23.07], [0.0, 0.0, 24.78], [-4.65, -2.91, 26.49], [-6.38, 2.91, 26.49], [-8.27, 0.0, 26.67], [-5.49, -0.01, 28.36], [-5.29, -2.35, 28.55], [-5.73, 2.34, 28.53], [-2.76, -0.12, 30.32], [-5.16, 1.64, 31.84], [-5.68, -1.96, 32.6], [-7.3, 2.48, 32.45], [-2.4, 2.54, 45.3], [-4.23, 1.28, 44.13], [-2.37, -0.36, 43.6], [-4.31, 2.45, 42.0], [-2.31, -1.31, 41.14], [-4.17, 0.2, 40.24], [-2.42, 2.81, 38.89], [-4.29, 1.37, 38.0], [-2.43, -0.09, 37.1], [-4.43, 2.56, 35.74], [-2.46, -1.19, 34.87], [-4.21, 0.39, 33.95], [-6.08, 2.54, 45.3], [-7.9, 1.28, 44.13], [-6.05, -0.36, 43.6], [-4.13, -2.8, 42.0], [-5.99, -1.31, 41.14], [-7.84, 0.2, 40.24], [-6.13, 2.9, 38.86], [-7.88, 1.31, 37.97], [-6.04, -0.2, 37.06], [-4.09, -2.95, 35.62], [-5.89, -1.32, 34.79], [-7.87, -0.05, 33.85], [-5.9, -2.72, 45.3], [-7.73, -3.97, 44.13], [-9.72, -0.36, 43.6], [-7.81, -2.8, 42.0], [-9.66, -1.31, 41.14], [-0.49, 0.2, 40.24], [-5.89, -2.42, 38.85], [-7.71, -3.93, 37.97], [-9.7, -0.19, 37.12], [-7.74, -2.88, 35.63], [-9.63, -1.37, 34.96], [-0.41, -0.07, 33.79]], "largest_force_eV_per_A": 0.018}, "notes_on_the_results": {"warnings": ["Alone, the slab of BaAu₂P₄ has states deep in its gap, as a face that isn't fully reconstructed does. Its bare levels, the dipole and the work may therefore be far from a real surface's, and so may the line-up where the crystals hardly bond.", "The Fermi level has reached r²SCAN's own valence band, whose carriers hold it back, so the barriers are less sure. The edges are read just behind the relaxed atoms.", "Another arrangement ties with the reported one, so its values could have come first."], "why_null": "Values of bare_ionisation_energy_eV, bare_electron_affinity_eV, interface_dipole_eV and other_endings that aren't known to be sound are left out."}, "run_times": ["structure search with the learned potential PET-MAD and D3 (106 atoms): 189 s on 16 vCPUs (AMD EPYC).", "r²SCAN+rVV10 potentials and edges of a bulk crystal in our DFT code (14 atoms): 11 s on 16 vCPUs (AMD EPYC).", "HSE06 band edges of a bulk crystal in our DFT code (14 atoms): 13 s on 16 vCPUs (AMD EPYC).", "r²SCAN+rVV10 relaxation of a slab in our DFT code, 3 runs (36 to 106 atoms): 83 to 393 s each on 16 vCPUs (Intel Xeon).", "r²SCAN+rVV10 single point of a slab in our DFT code, 3 runs (36 to 106 atoms): 75 to 478 s each on 16 vCPUs (Intel Xeon).", "structure search with the learned potential PET-MAD and D3 (106 atoms): 209 s on 16 vCPUs (Intel Xeon).", "r²SCAN+rVV10 single point of a slab in our DFT code, 4 runs (70 to 106 atoms): 96 to 234 s each on 16 vCPUs (AMD EPYC, Intel Xeon).", "r²SCAN+rVV10 single point of a slab in our DFT code (36 atoms): 194 s on 8 vCPUs (Intel Xeon).", "potentials and band edges of a bulk crystal in our DFT code, in r²SCAN+rVV10 (14 atoms): 7 s on 16 vCPUs (AMD EPYC).", "r²SCAN+rVV10 relaxation of a slab in our DFT code, 2 runs (70 to 106 atoms): 129 to 203 s each on 16 vCPUs (AMD EPYC, Intel Xeon).", "energies of bare slabs, with their faces cut and relaxed, in the learned potential PET-MAD with D3 (70 atoms): 25 s on 4 vCPUs (Intel Xeon).", "HSE06 band edges of BaAu₂P₄, at listed points and over the zone, in our DFT code (14 atoms): 24 s on 16 vCPUs (Intel Xeon)."]}